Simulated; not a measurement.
{"series": "Wet etching by ClO⁻, as an oxidant, with 3 further water molecules: Si–GeH₃, with OH or GeH₃ on the centre", "what_changes": "the number of GeH₃ groups on the centre", "about": "These values are gathered from the members' own records, and the series may have further members that aren't given here. A pair of members is compared in the methods that have both. The methods disagree on it if two put it in opposite orders, each by more than any stated margin, and it's otherwise too close to tell if one is within that margin. Signs are counted likewise. A percentage is null where the mean size is within the margin. Agreement between methods doesn't show that they're right.", "quantities": [{"quantity": "the free-energy barrier at 25 °C, in kJ/mol, as the largest rise from the separate reactants, their complex or an intermediate", "methods_and_checks": ["Each cluster is a free molecule, whose name gives the bond that breaks after a dash, or as atoms 1 and 2 of its SMILES, and one step's rate isn't a film's etch rate. The functionals' values are def2-TZVPD single points by PySCF 2.15.1, in SMD water unless another continuum is named, on B3LYP-D4's structures, which a learned potential proposed, and with B3LYP-D4's vibrations. Any CCSD(T) is Psi4 1.11's DLPNO, with MP2's correction to the basis limit and ωB97M-V's solvation. The separate reactants are the cluster alone, and the etchant with its waters, each at 1 mol/L but for water, which is pure. Every method's barrier is along the path whose top is the lowest found by ωB97M-V, though it may start from a minimum beside that path, and every method's highest free energy is on that same path, which needn't be the lowest by the other methods. These calculations missed their check against measurements. ωB97M-V's barriers are 13 kJ/mol (17%) off on average for molecules in water, and order 49 of 53 clearly different pairs rightly, but its differences are about as far off as the measured ones are large. Against films' etch rates it's 27 kJ/mol (30%) off for Si, Ge and their compounds, and 44 (54%) too low for metals' oxides. It orders only 24 of 35 clear pairs of films rightly, and wrongly makes nitride faster than silica in dilute HF, and Ge slower than Si in H₂O₂.", "The products' complex is the lowest oxidised form that was found, which may lie further steps beyond the last saddle.", "The search sought only the transfer of the oxidant's O, and not of its Cl, which may be much faster."], "members": [{"member": "Si(OH)₃–GeH₃", "note": "Oxidation in one step.", "ωB97M-V": 36.1, "PBE0-D3(BJ)": 42.0, "r²SCAN-D4": 33.8, "LC-ωPBE-D3(BJ)": 44.8, "ωB97M-V in C-PCM": 37.2}, {"member": "Si(GeH₃)(OH)₂–GeH₃", "note": "Oxidation in several steps. Its record lists a doubt.", "ωB97M-V": 40.0, "PBE0-D3(BJ)": 45.0, "r²SCAN-D4": 37.3, "LC-ωPBE-D3(BJ)": 59.4, "ωB97M-V in C-PCM": 38.5}, {"member": "Si(GeH₃)₃–GeH₃", "note": "Oxidation in one step.", "ωB97M-V": 74.8, "PBE0-D3(BJ)": 68.2, "r²SCAN-D4": 42.5, "LC-ωPBE-D3(BJ)": 102.1, "ωB97M-V in C-PCM": 67.2}], "agreement": {"margin": 4.0, "all methods": {"on_each_member's_sign": {"agree": 3, "disagree": 0}, "on_each_pair's_order": {"agree": 2, "disagree": 0, "too_close_to_tell": 1}}, "PBE0-D3(BJ) against ωB97M-V": {"on_each_member's_sign": {"agree": 3, "disagree": 0}, "on_each_pair's_order": {"agree": 2, "disagree": 0, "too_close_to_tell": 1}, "mean_difference": 1.43, "mean_absolute_difference_as_percent_of_the_mean_size": 11.6, "mean_absolute_difference_in_changes_between_members_as_percent_of_their_mean_size": 32.3}, "r²SCAN-D4 against ωB97M-V": {"on_each_member's_sign": {"agree": 3, "disagree": 0}, "on_each_pair's_order": {"agree": 2, "disagree": 0, "too_close_to_tell": 1}, "mean_difference": -12.4, "mean_absolute_difference_as_percent_of_the_mean_size": 24.7, "mean_absolute_difference_in_changes_between_members_as_percent_of_their_mean_size": 77.5}, "LC-ωPBE-D3(BJ) against ωB97M-V": {"on_each_member's_sign": {"agree": 3, "disagree": 0}, "on_each_pair's_order": {"agree": 2, "disagree": 0, "too_close_to_tell": 1}, "mean_difference": 18.5, "mean_absolute_difference_as_percent_of_the_mean_size": 36.7, "mean_absolute_difference_in_changes_between_members_as_percent_of_their_mean_size": 48.1}, "ωB97M-V in C-PCM against ωB97M-V": {"on_each_member's_sign": {"agree": 3, "disagree": 0}, "on_each_pair's_order": {"agree": 2, "disagree": 0, "too_close_to_tell": 1}, "mean_difference": -2.67, "mean_absolute_difference_as_percent_of_the_mean_size": 6.8, "mean_absolute_difference_in_changes_between_members_as_percent_of_their_mean_size": 22.5}}}, {"quantity": "the path's highest free energy above the separate reactants at 25 °C, in kJ/mol", "methods_and_checks": ["Each cluster is a free molecule, whose name gives the bond that breaks after a dash, or as atoms 1 and 2 of its SMILES, and one step's rate isn't a film's etch rate. The functionals' values are def2-TZVPD single points by PySCF 2.15.1, in SMD water unless another continuum is named, on B3LYP-D4's structures, which a learned potential proposed, and with B3LYP-D4's vibrations. Any CCSD(T) is Psi4 1.11's DLPNO, with MP2's correction to the basis limit and ωB97M-V's solvation. The separate reactants are the cluster alone, and the etchant with its waters, each at 1 mol/L but for water, which is pure. Every method's barrier is along the path whose top is the lowest found by ωB97M-V, though it may start from a minimum beside that path, and every method's highest free energy is on that same path, which needn't be the lowest by the other methods. These calculations missed their check against measurements. ωB97M-V's barriers are 13 kJ/mol (17%) off on average for molecules in water, and order 49 of 53 clearly different pairs rightly, but its differences are about as far off as the measured ones are large. Against films' etch rates it's 27 kJ/mol (30%) off for Si, Ge and their compounds, and 44 (54%) too low for metals' oxides. It orders only 24 of 35 clear pairs of films rightly, and wrongly makes nitride faster than silica in dilute HF, and Ge slower than Si in H₂O₂.", "The products' complex is the lowest oxidised form that was found, which may lie further steps beyond the last saddle.", "The search sought only the transfer of the oxidant's O, and not of its Cl, which may be much faster."], "members": [{"member": "Si(OH)₃–GeH₃", "ωB97M-V": 36.1, "PBE0-D3(BJ)": 42.0, "r²SCAN-D4": 33.8, "LC-ωPBE-D3(BJ)": 44.8, "ωB97M-V in C-PCM": 37.2}, {"member": "Si(GeH₃)(OH)₂–GeH₃", "ωB97M-V": 40.0, "PBE0-D3(BJ)": 45.0, "r²SCAN-D4": 37.3, "LC-ωPBE-D3(BJ)": 59.4, "ωB97M-V in C-PCM": 38.5}, {"member": "Si(GeH₃)₃–GeH₃", "ωB97M-V": 74.8, "PBE0-D3(BJ)": 68.2, "r²SCAN-D4": 42.5, "LC-ωPBE-D3(BJ)": 102.1, "ωB97M-V in C-PCM": 67.2}], "agreement": {"margin": 4.0, "all methods": {"on_each_member's_sign": {"agree": 3, "disagree": 0}, "on_each_pair's_order": {"agree": 2, "disagree": 0, "too_close_to_tell": 1}}, "PBE0-D3(BJ) against ωB97M-V": {"on_each_member's_sign": {"agree": 3, "disagree": 0}, "on_each_pair's_order": {"agree": 2, "disagree": 0, "too_close_to_tell": 1}, "mean_difference": 1.43, "mean_absolute_difference_as_percent_of_the_mean_size": 11.6, "mean_absolute_difference_in_changes_between_members_as_percent_of_their_mean_size": 32.3}, "r²SCAN-D4 against ωB97M-V": {"on_each_member's_sign": {"agree": 3, "disagree": 0}, "on_each_pair's_order": {"agree": 2, "disagree": 0, "too_close_to_tell": 1}, "mean_difference": -12.4, "mean_absolute_difference_as_percent_of_the_mean_size": 24.7, "mean_absolute_difference_in_changes_between_members_as_percent_of_their_mean_size": 77.5}, "LC-ωPBE-D3(BJ) against ωB97M-V": {"on_each_member's_sign": {"agree": 3, "disagree": 0}, "on_each_pair's_order": {"agree": 2, "disagree": 0, "too_close_to_tell": 1}, "mean_difference": 18.5, "mean_absolute_difference_as_percent_of_the_mean_size": 36.7, "mean_absolute_difference_in_changes_between_members_as_percent_of_their_mean_size": 48.1}, "ωB97M-V in C-PCM against ωB97M-V": {"on_each_member's_sign": {"agree": 3, "disagree": 0}, "on_each_pair's_order": {"agree": 2, "disagree": 0, "too_close_to_tell": 1}, "mean_difference": -2.67, "mean_absolute_difference_as_percent_of_the_mean_size": 6.8, "mean_absolute_difference_in_changes_between_members_as_percent_of_their_mean_size": 22.5}}}]}